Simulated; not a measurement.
{"series": "Selective deposition: RuO₄ [ruthenium tetroxide] on a layer of triazole [1,2,4-triazole] on each surface", "what_changes": "the surface", "about": "These values are gathered from the members' own records, and the series may have further members that aren't given here. A pair of members is compared in the methods that have both. The methods disagree on it if two put it in opposite orders, each by more than any stated margin, and it's otherwise too close to tell if one is within that margin. Signs are counted likewise. A percentage is null where the mean size is within the margin. Agreement between methods doesn't show that they're right.", "quantities": [{"quantity": "the whole precursor's adsorption energy on the full layer, in eV", "methods_and_checks": ["Plane-wave PAW DFT on slabs in the DFT code. Learned potentials proposed the structures, r²SCAN+rVV10 converged them, and any other method is a single point on those. Energies have no zero-point terms. Each member has the fastest of its searched reactions, by transition-state theory at 250 °C and 10 Pa, so the sort can change along the series. A product can fall back until its by-product leaves, or until a further step uses it up, which is assumed to take a second. An H atom that splits off an arriving molecule on a metal is assumed not to return. The layer is one packing in a small periodic cell, on an ideal slab, and a missing molecule repeats in every cell. A real layer has a range of gaps, and boundaries and dirt, and can spread aside to make room. A co-reactant can also change it, as by hydrolysing a silane's remaining ligands. So these numbers don't say whether a real film grows. No barrier in a layer has been checked against a measurement. Forty cases on layers were searched again, from another seed and with twice the effort. In r²SCAN+rVV10, 76 bound states moved by 0.06 eV on average (5% of the binding), and three were lower by 0.2 to 0.9 eV. 126 reactions' tops moved by 0.15 eV (13% of their mean distance from the gas's level): 12 were lower by 0.2 to 1.3 eV, and 14 higher by 0.2 to 1.0. So the fastest rate at 250 °C moved over a hundredfold on 17 of 75 faces. Both searches share their potentials and their rules for sites, and can miss the same path. These are calculated steps on ideal slabs, and no forecast of whether or where a film grows, even where the methods agree. A rule that we built on such steps called 22 of 50 published cases of selective deposition rightly (44%), where always saying “no selectivity” gets 25."], "members": [{"member": "amorphous SiO₂ with 4.1 OH per nm²", "r²SCAN+rVV10": -0.54, "rev-vdW-DF2": -0.37, "optB88-vdW": -0.53, "HSE06-D3(BJ)": -0.51}, {"member": "amorphous Si₃N₄ with 4.3 NH₂ and 4.3 NH per nm²", "r²SCAN+rVV10": -0.68, "rev-vdW-DF2": -0.48, "optB88-vdW": -0.68, "HSE06-D3(BJ)": -0.64}, {"member": "bare Cu(111)", "note": "It binds more strongly beyond a barrier to its entry.", "r²SCAN+rVV10": -0.48, "rev-vdW-DF2": -0.41, "optB88-vdW": -0.54}, {"member": "bare Ru(0001)", "r²SCAN+rVV10": -2.91, "rev-vdW-DF2": -2.24, "optB88-vdW": -2.46}]}, {"quantity": "the energy of the fastest reaction's top on the full layer, from the reactants, in eV", "methods_and_checks": ["Plane-wave PAW DFT on slabs in the DFT code. Learned potentials proposed the structures, r²SCAN+rVV10 converged them, and any other method is a single point on those. Energies have no zero-point terms. Each member has the fastest of its searched reactions, by transition-state theory at 250 °C and 10 Pa, so the sort can change along the series. A product can fall back until its by-product leaves, or until a further step uses it up, which is assumed to take a second. An H atom that splits off an arriving molecule on a metal is assumed not to return. The layer is one packing in a small periodic cell, on an ideal slab, and a missing molecule repeats in every cell. A real layer has a range of gaps, and boundaries and dirt, and can spread aside to make room. A co-reactant can also change it, as by hydrolysing a silane's remaining ligands. So these numbers don't say whether a real film grows. No barrier in a layer has been checked against a measurement. Forty cases on layers were searched again, from another seed and with twice the effort. In r²SCAN+rVV10, 76 bound states moved by 0.06 eV on average (5% of the binding), and three were lower by 0.2 to 0.9 eV. 126 reactions' tops moved by 0.15 eV (13% of their mean distance from the gas's level): 12 were lower by 0.2 to 1.3 eV, and 14 higher by 0.2 to 1.0. So the fastest rate at 250 °C moved over a hundredfold on 17 of 75 faces. Both searches share their potentials and their rules for sites, and can miss the same path. These are calculated steps on ideal slabs, and no forecast of whether or where a film grows, even where the methods agree. A rule that we built on such steps called 22 of 50 published cases of selective deposition rightly (44%), where always saying “no selectivity” gets 25."], "members": [{"member": "amorphous SiO₂ with 4.1 OH per nm²", "note": "[C₂HN₃]H* + RuO₄ → [C₂HN₃]ORuO₂(OH)*, where the inhibitor's group is in square brackets.", "r²SCAN+rVV10": 0.64, "rev-vdW-DF2": 0.69, "optB88-vdW": 0.59, "HSE06-D3(BJ)": 0.64}, {"member": "amorphous Si₃N₄ with 4.3 NH₂ and 4.3 NH per nm²", "note": "[C₂HN₃]H* + RuO₄ → [C₂HN₃]ORuO₂(OH)*, where the inhibitor's group is in square brackets.", "r²SCAN+rVV10": 0.62, "rev-vdW-DF2": 0.68, "optB88-vdW": 0.58, "HSE06-D3(BJ)": 0.61}, {"member": "bare Cu(111)", "note": "RuO₄ → RuO₄*, between the inhibitors. Its top is a constrained structure, and no saddle. Somewhere on its path inhibitors have moved across the face, with no barrier calculated for that.", "r²SCAN+rVV10": -0.27, "rev-vdW-DF2": 0.03, "optB88-vdW": -0.17}, {"member": "bare Ru(0001)", "note": "RuO₄ → its products* (Ru–O parted). It's taken to have no barrier, which DFT didn't test."}]}, {"quantity": "the whole precursor's adsorption energy on the layer with one molecule missing, in eV", "methods_and_checks": ["Plane-wave PAW DFT on slabs in the DFT code. Learned potentials proposed the structures, r²SCAN+rVV10 converged them, and any other method is a single point on those. Energies have no zero-point terms. Each member has the fastest of its searched reactions, by transition-state theory at 250 °C and 10 Pa, so the sort can change along the series. A product can fall back until its by-product leaves, or until a further step uses it up, which is assumed to take a second. An H atom that splits off an arriving molecule on a metal is assumed not to return. The layer is one packing in a small periodic cell, on an ideal slab, and a missing molecule repeats in every cell. A real layer has a range of gaps, and boundaries and dirt, and can spread aside to make room. A co-reactant can also change it, as by hydrolysing a silane's remaining ligands. So these numbers don't say whether a real film grows. No barrier in a layer has been checked against a measurement. Forty cases on layers were searched again, from another seed and with twice the effort. In r²SCAN+rVV10, 76 bound states moved by 0.06 eV on average (5% of the binding), and three were lower by 0.2 to 0.9 eV. 126 reactions' tops moved by 0.15 eV (13% of their mean distance from the gas's level): 12 were lower by 0.2 to 1.3 eV, and 14 higher by 0.2 to 1.0. So the fastest rate at 250 °C moved over a hundredfold on 17 of 75 faces. Both searches share their potentials and their rules for sites, and can miss the same path. These are calculated steps on ideal slabs, and no forecast of whether or where a film grows, even where the methods agree. A rule that we built on such steps called 22 of 50 published cases of selective deposition rightly (44%), where always saying “no selectivity” gets 25."], "members": [{"member": "amorphous SiO₂ with 4.1 OH per nm²", "r²SCAN+rVV10": -0.54, "rev-vdW-DF2": -0.4, "optB88-vdW": -0.57, "HSE06-D3(BJ)": -0.55}, {"member": "amorphous Si₃N₄ with 4.3 NH₂ and 4.3 NH per nm²", "r²SCAN+rVV10": -0.63, "rev-vdW-DF2": -0.52, "optB88-vdW": -0.71, "HSE06-D3(BJ)": -0.62}, {"member": "bare Cu(111)", "r²SCAN+rVV10": -3.45, "rev-vdW-DF2": -2.28, "optB88-vdW": -2.47}, {"member": "bare Ru(0001)", "r²SCAN+rVV10": -4.02, "rev-vdW-DF2": -3.44, "optB88-vdW": -3.64}]}, {"quantity": "the energy of the fastest reaction's top on the layer with one molecule missing, from the reactants, in eV", "methods_and_checks": ["Plane-wave PAW DFT on slabs in the DFT code. Learned potentials proposed the structures, r²SCAN+rVV10 converged them, and any other method is a single point on those. Energies have no zero-point terms. Each member has the fastest of its searched reactions, by transition-state theory at 250 °C and 10 Pa, so the sort can change along the series. A product can fall back until its by-product leaves, or until a further step uses it up, which is assumed to take a second. An H atom that splits off an arriving molecule on a metal is assumed not to return. The layer is one packing in a small periodic cell, on an ideal slab, and a missing molecule repeats in every cell. A real layer has a range of gaps, and boundaries and dirt, and can spread aside to make room. A co-reactant can also change it, as by hydrolysing a silane's remaining ligands. So these numbers don't say whether a real film grows. No barrier in a layer has been checked against a measurement. Forty cases on layers were searched again, from another seed and with twice the effort. In r²SCAN+rVV10, 76 bound states moved by 0.06 eV on average (5% of the binding), and three were lower by 0.2 to 0.9 eV. 126 reactions' tops moved by 0.15 eV (13% of their mean distance from the gas's level): 12 were lower by 0.2 to 1.3 eV, and 14 higher by 0.2 to 1.0. So the fastest rate at 250 °C moved over a hundredfold on 17 of 75 faces. Both searches share their potentials and their rules for sites, and can miss the same path. These are calculated steps on ideal slabs, and no forecast of whether or where a film grows, even where the methods agree. A rule that we built on such steps called 22 of 50 published cases of selective deposition rightly (44%), where always saying “no selectivity” gets 25."], "members": [{"member": "amorphous SiO₂ with 4.1 OH per nm²", "note": "[C₂HN₃]H* + RuO₄ → [C₂HN₃]ORuO₂(OH)*, where the inhibitor's group is in square brackets. Its top is a constrained structure, and no saddle.", "r²SCAN+rVV10": 0.55, "rev-vdW-DF2": 0.62, "optB88-vdW": 0.52, "HSE06-D3(BJ)": 0.34}, {"member": "amorphous Si₃N₄ with 4.3 NH₂ and 4.3 NH per nm²", "note": "[C₂HN₃]H* + RuO₄ → [C₂HN₃]ORuO₂(OH)*, where the inhibitor's group is in square brackets.", "r²SCAN+rVV10": 0.52, "rev-vdW-DF2": 0.61, "optB88-vdW": 0.5, "HSE06-D3(BJ)": 0.47}, {"member": "bare Cu(111)", "note": "RuO₄ → RuO₃* + O*. Somewhere on its path inhibitors have moved across the face, with no barrier calculated for that.", "r²SCAN+rVV10": -2.73, "rev-vdW-DF2": -1.27, "optB88-vdW": -1.39}, {"member": "bare Ru(0001)", "note": "RuO₄ → RuO₃* + O*. Its top is a constrained structure, and no saddle.", "r²SCAN+rVV10": -5.1, "rev-vdW-DF2": -4.35, "optB88-vdW": -4.4}]}]}